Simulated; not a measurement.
{"material": "Pnma LaGaO₃(001) on Fd-3m La₂Hf₂O₇(110)", "family": "junctions of semiconductors and insulators", "design": {"substrate": "La2Hf2O7", "film": "LaGaO3", "fit": 1}, "method": "One abrupt interface between two stoichiometric slabs in vacuum, at 0 K, with the film strained to the substrate. Indices are on the axes of each space group's standard setting. Each crystal was relaxed beforehand in r²SCAN+rVV10 in VASP. The learned potential PET-MAD ranked its faces and endings, and with D3 chose the arrangement, and but for magnetic metals and some other magnets set the film's thinning and inner displacements and each slab's far face, which DFT holds as they are. r²SCAN+rVV10 in our DFT code (PAW, 480 eV, dipole correction) relaxed up to 6 Å on each side of the interface, and the same atoms of each slab alone, for up to three pairs of endings. The values are those of the pair with the highest work of separation less the cost of its two cuts, which is the potential's less what the bare slabs gain in DFT. Band edges are those of the unstrained bulk crystals in HSE06, plus any spin–orbit shift from r²SCAN in VASP, lined up by the atoms' potentials in each slab's middle, and followed to the interface along any field there.", "check_against_measurements": {"summary": "The valence offsets were compared with published measurements on 103 pairs, whatever face was measured, and the conduction offsets on 40, many of them derived from measured gaps. They were 0.91 and 0.93 eV off (root mean square). Half of the valence offsets were within 0.38 eV, but 19 missed by over 1 eV, and the worst by 3.9 eV. Sorted afterwards, those with a face that is said to be made neutral by a partly filled plane, or with a warning of a field, did no better than predicting no change, and those with a gap of over 6 eV were about 1.2 eV off. The work and the dipole are unchecked. About a fifth of the library was added after this comparison: most of its magnets, ordered alloys and semimetals, every crystal of over 24 atoms, and those with Pr, Nd or a noble gas.", "properties": {"valence offset": {"bar": "missed, with a mean error in a change of 0.92 eV, against a bar of 0.35 and 1.76 for predicting no change", "least_change_taken_as_resolved": "0.95 eV"}, "conduction offset": {"bar": "missed, with a mean error in a change of 0.70 eV, against a bar of 0.35 and 1.42 for predicting no change", "least_change_taken_as_resolved": "0.95 eV"}}}, "known_limit": "Our DFT code often warns that a k-mesh, which is shifted off Γ, lacks the crystal's symmetry. For 107 bulk crystals with that warning, the HSE06 gaps were within 0.1 eV of VASP's. Its effect on the slabs is untested.", "warnings": ["Nothing tests how far the two crystals would react in time, or whether this interface could be grown. Other faces, endings or oxygen contents can give very different values."], "caution": "Some of these results are doubtful; see the notes after them.", "substrate": {"formula": "La2Hf2O7", "space_group": "Fd-3m", "lattice_lengths_A": [10.736, 10.736, 10.736], "face": "(110)", "cells_in_the_ending": 1, "outer_planes_before_relaxing": "O₂, LaHf at 0.3 Å, O₂ at 0.7 Å, La₂Hf₂O₆ at 2.2 Å (the cut goes through a plane of O₄, and leaves it partly filled, with O₂)", "on_the_relaxed_bare_face": "each element's outermost atom lies at a depth of 0.0 Å for O, 0.2 Å for La and 0.3 Å for Hf", "hse06_gap_eV": 5.9, "r2scan_rvv10_gap_without_spin_orbit_coupling_eV": 4.76, "spin_orbit_coupling_included": true, "bare_ionisation_energy_eV": 6.66, "bare_electron_affinity_eV": 0.76}, "film": {"formula": "LaGaO3", "space_group": "Pnma", "lattice_lengths_A": [5.491, 7.771, 5.51], "face": "(001)", "cells_in_the_ending": 1, "outer_planes_before_relaxing": "O₂, O at 0.9 Å, La₂Ga₂ at 1.2 Å, O at 1.6 Å (the cut goes through a plane of O₄, and leaves it partly filled, with O₂)", "on_the_relaxed_bare_face": "each element's outermost atom lies at a depth of 0.0 Å for O, 0.9 Å for La and 1.0 Å for Ga", "note": "The lattice lengths are the unstrained crystal's, and the bare levels the strained film's.", "hse06_gap_eV": 5.5, "r2scan_rvv10_gap_without_spin_orbit_coupling_eV": 4.46, "spin_orbit_coupling_included": true, "bare_ionisation_energy_eV": 7.66, "bare_electron_affinity_eV": 2.15}, "fit": "2 cells of LaGaO₃(001) on 1 of La₂Hf₂O₇(110), with [010] along [1-10], in 81.5 Å² and 250 atoms; the film is strained by −2.2% and −2.3% in the plane and +1.8% along its normal", "values": {"valence_offset_eV": -0.3, "conduction_offset_eV": -0.7, "work_of_separation_J_per_m2": 0.98, "shortest_distance_across_A": 2.08, "interface_dipole_eV": 0.7, "alignment": "staggered (type II), with the lower conduction edge in LaGaO₃ and the higher valence edge in La₂Hf₂O₇"}, "standard_errors": {}, "definitions": {"valence_offset_eV": "The film's valence edge less the substrate's.", "conduction_offset_eV": "The film's conduction edge less the substrate's.", "work_of_separation_J_per_m2": "The energy to part the interface into two relaxed slabs, with the film still strained.", "shortest_distance_across_A": "The shortest distance between an atom of the substrate and one of the film.", "interface_dipole_eV": "How far joining raises the film's levels against the substrate's, from where a common vacuum level puts them."}, "search": ["the learned potential PET-MAD, with D3's dispersion, relaxed 32 placings of 2 pairs of endings, and has a work of separation of 1.02 J/m² for this one", "La₂Hf₂O₇ ends, before relaxing and in one cell of its face, in O₂, LaHf at 0.3 Å, O₂ at 0.7 Å, La₂Hf₂O₆ at 2.2 Å (the cut goes through a plane of O₄, and leaves it partly filled, with O₂)", "LaGaO₃ ends, before relaxing and in one cell of its face, in O₂, O at 0.9 Å, La₂Ga₂ at 1.2 Å, O at 1.6 Å (the cut goes through a plane of O₄, and leaves it partly filled, with O₂)"], "other_endings": ["in the same DFT with LaGaO₃ ending in O₂, O at 1.1 Å, La₂Ga₂ at 1.5 Å, O at 1.9 Å (the cut goes through a plane of O₄, and leaves it partly filled, with O₂), which ranks 0.14 J/m² behind: valence offset −0.56 eV, conduction offset −0.96 eV, dipole +0.54 eV and work of separation 0.82 J/m², with a bare ionisation energy of 7.76 eV for LaGaO₃ and O–Hf nearest across (its joined cell's furthest atom, of O, moved 0.56 Å)"], "bonding": "shortest distance across 2.08 Å (O–Hf, the film's atom first); contacts within 1.17 times their covalent radii and 0.7 Å of both atoms' shortest: O–Hf 1.2 per nm² at 2.08 Å, O–La 1.2 per nm² at 2.31 Å, La–O 2.5 per nm² at 2.40–2.46 Å", "structure": {"cell_A": [[7.592, 0.0, 0.0], [0.0, 10.736, 0.0], [0.0, 0.0, 53.76]], "symbols": "O O La Hf O O La La Hf Hf O O O O O O O O O O La La Hf Hf O O O O La La Hf Hf O O O O O O O O O O La La Hf Hf O O O O La La Hf Hf O O O O O O O O O O La La Hf Hf O O O O La La Hf Hf O O O O O O O O O O La La Hf Hf O O O O La La Hf Hf O O O O O O O O La Hf O O O O O La Ga Ga La O O O O O O La Ga Ga La O O O O O O La Ga Ga La O O O O O O La Ga Ga La O O O O O O La Ga Ga La O O O O O O La Ga Ga La O O O O O O La Ga Ga La O O O O O O La Ga Ga La O O O O O O La Ga Ga La O O O O O O La Ga Ga La O O O O O O La Ga Ga La O O O O O O La Ga Ga La O O O O O O La Ga Ga La O O O O O O La Ga Ga La O O O", "substrate_atoms": 110, "positions_from_the_learned_potential_A": [[5.9, 8.11, 6.87], [1.69, 8.11, 6.86], [3.79, 9.57, 7.07], [7.59, 9.23, 7.21], [1.48, 0.01, 7.43], [6.12, 0.01, 7.42], [1.92, 6.7, 8.84], [5.67, 6.7, 8.84], [1.8, 1.2, 9.03], [5.79, 1.2, 9.03], [3.79, 8.3, 8.89], [0.0, 5.51, 8.97], [0.0, 2.12, 8.96], [3.8, 0.72, 8.7], [0.0, 8.55, 9.02], [3.8, 5.18, 8.95], [1.58, 10.7, 10.53], [2.26, 2.7, 10.39], [5.34, 2.7, 10.39], [6.01, 10.7, 10.53], [7.59, 4.04, 10.69], [3.8, 9.26, 10.93], [7.59, 9.32, 10.92], [3.79, 4.1, 10.72], [6.01, 8.07, 11.2], [5.35, 5.36, 11.22], [2.24, 5.36, 11.21], [1.58, 8.07, 11.2], [5.69, 1.34, 12.74], [1.9, 1.34, 12.74], [5.69, 6.71, 12.74], [1.9, 6.71, 12.74], [7.59, 2.68, 12.74], [3.8, 10.74, 12.74], [3.8, 7.57, 12.74], [0.0, 5.85, 12.74], [3.8, 3.16, 12.74], [0.0, 10.26, 12.74], [5.35, 5.37, 14.3], [6.03, 8.05, 14.3], [1.56, 8.05, 14.3], [2.24, 5.37, 14.3], [3.8, 9.39, 14.64], [0.0, 4.03, 14.64], [3.8, 4.03, 14.64], [0.0, 9.39, 14.64], [2.24, 2.68, 14.98], [1.56, 10.74, 14.98], [6.03, 10.74, 14.98], [5.35, 2.68, 14.98], [1.9, 6.71, 16.53], [5.69, 6.71, 16.53], [1.9, 1.34, 16.53], [5.69, 1.34, 16.53], [3.8, 8.05, 16.53], [0.0, 5.37, 16.53], [0.0, 2.2, 16.53], [3.8, 0.48, 16.53], [0.0, 8.53, 16.53], [3.8, 4.89, 16.53], [1.56, 0.0, 18.09], [2.24, 2.68, 18.09], [5.35, 2.68, 18.09], [6.03, 0.0, 18.09], [0.0, 4.03, 18.43], [3.8, 9.39, 18.43], [0.0, 9.39, 18.43], [3.8, 4.03, 18.43], [6.03, 8.05, 18.77], [5.35, 5.37, 18.77], [2.24, 5.37, 18.77], [1.56, 8.05, 18.77], [5.65, 1.44, 20.33], [1.92, 1.42, 20.32], [5.71, 6.66, 20.32], [1.89, 6.66, 20.32], [7.58, 2.71, 20.35], [3.8, 0.02, 20.31], [3.8, 7.56, 20.31], [0.0, 5.85, 20.29], [3.8, 3.18, 20.35], [7.59, 10.26, 20.34], [5.36, 5.34, 21.84], [6.04, 8.05, 21.85], [1.57, 8.06, 21.85], [2.24, 5.37, 21.86], [3.81, 9.2, 22.07], [7.57, 4.07, 22.39], [3.8, 4.11, 22.38], [0.01, 9.32, 22.19], [2.2, 2.74, 22.59], [1.64, 10.72, 22.53], [5.96, 10.7, 22.57], [5.34, 2.7, 22.63], [1.94, 6.71, 24.23], [5.7, 6.73, 24.26], [1.79, 1.28, 23.99], [5.76, 1.24, 24.04], [3.82, 8.28, 24.14], [0.03, 5.51, 24.1], [7.56, 2.17, 24.13], [3.77, 1.09, 24.51], [0.01, 8.5, 24.08], [3.81, 5.18, 24.12], [1.42, 10.73, 25.51], [6.05, 10.67, 25.59], [3.63, 9.78, 25.92], [7.56, 9.28, 25.96], [6.09, 7.82, 26.36], [1.78, 8.09, 26.31], [3.92, 1.82, 46.9], [0.22, 1.82, 46.88], [5.86, 10.52, 46.35], [2.07, 8.12, 45.89], [0.1, 0.23, 45.85], [4.04, 0.24, 45.86], [5.86, 2.74, 45.96], [2.07, 10.64, 45.81], [4.14, 9.4, 44.6], [0.0, 9.39, 44.62], [4.25, 1.27, 44.28], [7.49, 1.25, 44.26], [2.07, 2.65, 43.47], [5.86, 10.7, 43.06], [0.18, 8.12, 43.07], [3.96, 8.11, 43.07], [2.07, 0.09, 43.12], [5.87, 8.19, 42.7], [3.67, 9.52, 41.75], [0.47, 9.55, 41.78], [3.69, 1.47, 41.58], [0.45, 1.51, 41.55], [5.87, 0.08, 40.67], [2.07, 8.17, 40.28], [0.17, 0.05, 40.27], [3.97, 0.05, 40.27], [5.86, 2.67, 40.26], [2.07, 0.02, 39.86], [4.24, 9.37, 38.95], [7.48, 9.33, 38.98], [4.24, 1.31, 38.78], [7.48, 1.27, 38.75], [2.07, 2.7, 37.86], [5.86, 10.72, 37.47], [0.17, 8.1, 37.46], [3.97, 8.1, 37.46], [2.07, 0.12, 37.45], [5.87, 8.13, 37.06], [3.7, 9.52, 36.14], [0.45, 9.56, 36.18], [3.69, 1.47, 35.97], [0.45, 1.51, 35.94], [5.87, 0.08, 35.06], [2.07, 8.17, 34.66], [0.17, 0.05, 34.66], [3.97, 0.05, 34.66], [5.86, 2.67, 34.65], [2.07, 0.02, 34.25], [4.23, 9.32, 33.39], [7.5, 9.32, 33.38], [4.25, 1.3, 33.16], [7.48, 1.28, 33.14], [2.06, 2.69, 32.26], [5.85, 10.7, 31.86], [0.16, 8.09, 31.81], [3.97, 8.09, 31.81], [2.06, 0.17, 31.92], [5.86, 8.16, 31.41], [3.7, 9.65, 30.76], [0.46, 9.62, 30.69], [3.7, 1.54, 30.33], [0.43, 1.54, 30.28], [5.84, 0.26, 29.26], [2.01, 8.02, 28.73], [0.26, 10.73, 29.2], [3.9, 10.69, 29.25], [5.86, 2.73, 29.02], [2.13, 0.3, 28.53], [4.03, 9.16, 28.1], [0.04, 9.31, 28.03], [3.92, 7.19, 46.9], [0.22, 7.18, 46.88], [5.86, 5.15, 46.35], [2.07, 2.75, 45.89], [0.1, 5.6, 45.85], [4.04, 5.6, 45.86], [5.86, 8.11, 45.96], [2.07, 5.27, 45.81], [4.14, 4.03, 44.6], [0.0, 4.02, 44.62], [4.25, 6.64, 44.28], [7.49, 6.62, 44.26], [2.07, 8.01, 43.47], [5.86, 5.33, 43.06], [0.18, 2.75, 43.07], [3.96, 2.75, 43.07], [2.07, 5.45, 43.12], [5.87, 2.83, 42.7], [3.67, 4.15, 41.75], [0.47, 4.19, 41.78], [3.69, 6.84, 41.58], [0.45, 6.88, 41.55], [5.87, 5.44, 40.67], [2.07, 2.8, 40.28], [0.17, 5.42, 40.27], [3.97, 5.42, 40.27], [5.86, 8.03, 40.26], [2.07, 5.38, 39.86], [4.24, 4.0, 38.95], [7.48, 3.96, 38.98], [4.24, 6.68, 38.78], [7.48, 6.64, 38.75], [2.07, 8.07, 37.86], [5.86, 5.35, 37.47], [0.17, 2.73, 37.46], [3.97, 2.73, 37.46], [2.07, 5.49, 37.45], [5.87, 2.76, 37.06], [3.7, 4.15, 36.14], [0.45, 4.19, 36.18], [3.69, 6.84, 35.97], [0.45, 6.88, 35.94], [5.87, 5.44, 35.06], [2.07, 2.8, 34.66], [0.17, 5.42, 34.66], [3.97, 5.42, 34.66], [5.86, 8.03, 34.65], [2.07, 5.38, 34.25], [4.24, 3.98, 33.37], [7.49, 3.97, 33.38], [4.25, 6.65, 33.11], [7.47, 6.64, 33.1], [2.06, 7.98, 32.21], [5.86, 5.37, 31.81], [0.17, 2.75, 31.86], [3.96, 2.74, 31.85], [2.06, 5.51, 31.88], [5.87, 2.8, 31.46], [3.71, 4.26, 30.68], [0.42, 4.25, 30.68], [3.77, 6.9, 30.15], [0.34, 6.89, 30.15], [5.86, 5.49, 29.16], [2.08, 2.75, 28.81], [0.24, 5.22, 29.06], [3.89, 5.23, 29.07], [5.86, 7.95, 28.86], [2.06, 5.58, 28.52], [4.04, 3.66, 28.01], [0.1, 3.65, 28.0]], "relaxed_positions_A": [[5.9, 8.11, 6.87], [1.69, 8.11, 6.86], [3.79, 9.57, 7.07], [7.59, 9.23, 7.21], [1.48, 0.01, 7.43], [6.12, 0.01, 7.42], [1.92, 6.7, 8.84], [5.67, 6.7, 8.84], [1.8, 1.2, 9.03], [5.79, 1.2, 9.03], [3.79, 8.3, 8.89], [0.0, 5.51, 8.97], [0.0, 2.12, 8.96], [3.8, 0.72, 8.7], [0.0, 8.55, 9.02], [3.8, 5.18, 8.95], [1.58, 10.7, 10.53], [2.26, 2.7, 10.39], [5.34, 2.7, 10.39], [6.01, 10.7, 10.53], [7.59, 4.04, 10.69], [3.8, 9.26, 10.93], [7.59, 9.32, 10.92], [3.79, 4.1, 10.72], [6.01, 8.07, 11.2], [5.35, 5.36, 11.22], [2.24, 5.36, 11.21], [1.58, 8.07, 11.2], [5.69, 1.34, 12.74], [1.9, 1.34, 12.74], [5.69, 6.71, 12.74], [1.9, 6.71, 12.74], [7.59, 2.68, 12.74], [3.8, 10.74, 12.74], [3.8, 7.57, 12.74], [0.0, 5.85, 12.74], [3.8, 3.16, 12.74], [0.0, 10.26, 12.74], [5.35, 5.37, 14.3], [6.03, 8.05, 14.3], [1.56, 8.05, 14.3], [2.24, 5.37, 14.3], [3.8, 9.39, 14.64], [0.0, 4.03, 14.64], [3.8, 4.03, 14.64], [0.0, 9.39, 14.64], [2.24, 2.68, 14.98], [1.56, 10.74, 14.98], [6.03, 10.74, 14.98], [5.35, 2.68, 14.98], [1.9, 6.71, 16.53], [5.69, 6.71, 16.53], [1.9, 1.34, 16.53], [5.69, 1.34, 16.53], [3.8, 8.05, 16.53], [0.0, 5.37, 16.53], [0.0, 2.2, 16.53], [3.8, 0.48, 16.53], [0.0, 8.53, 16.53], [3.8, 4.89, 16.53], [1.56, 0.0, 18.09], [2.24, 2.68, 18.09], [5.35, 2.68, 18.09], [6.03, 0.0, 18.09], [0.0, 4.03, 18.43], [3.8, 9.39, 18.43], [0.0, 9.39, 18.43], [3.8, 4.03, 18.43], [6.03, 8.05, 18.77], [5.35, 5.37, 18.77], [2.24, 5.37, 18.77], [1.56, 8.05, 18.77], [5.66, 1.42, 20.32], [1.92, 1.42, 20.31], [5.71, 6.66, 20.32], [1.88, 6.66, 20.32], [7.59, 2.71, 20.36], [3.8, 0.02, 20.33], [3.8, 7.55, 20.31], [0.0, 5.85, 20.3], [3.8, 3.19, 20.36], [7.59, 10.26, 20.35], [5.36, 5.35, 21.86], [6.04, 8.05, 21.86], [1.56, 8.05, 21.86], [2.24, 5.37, 21.88], [3.81, 9.2, 22.08], [7.58, 4.06, 22.38], [3.8, 4.11, 22.38], [0.0, 9.32, 22.19], [2.2, 2.73, 22.6], [1.63, 10.71, 22.55], [5.96, 10.69, 22.58], [5.35, 2.7, 22.63], [1.94, 6.7, 24.23], [5.7, 6.7, 24.27], [1.79, 1.28, 23.99], [5.77, 1.25, 24.04], [3.82, 8.27, 24.15], [0.02, 5.49, 24.12], [7.57, 2.16, 24.15], [3.77, 1.1, 24.52], [0.01, 8.49, 24.09], [3.8, 5.16, 24.14], [1.43, 10.72, 25.51], [6.06, 10.67, 25.59], [3.66, 9.77, 25.91], [7.57, 9.28, 25.95], [6.07, 7.85, 26.4], [1.78, 8.08, 26.34], [3.92, 1.86, 46.91], [0.21, 1.85, 46.9], [5.86, 10.55, 46.37], [2.07, 8.15, 45.91], [0.1, 0.26, 45.86], [4.04, 0.27, 45.87], [5.86, 2.77, 45.97], [2.07, 10.67, 45.83], [4.14, 9.43, 44.62], [0.0, 9.42, 44.63], [4.25, 1.3, 44.29], [7.49, 1.29, 44.27], [2.07, 2.68, 43.48], [5.86, 10.73, 43.07], [0.18, 8.15, 43.09], [3.96, 8.15, 43.09], [2.07, 0.12, 43.14], [5.87, 8.23, 42.71], [3.67, 9.55, 41.77], [0.47, 9.59, 41.8], [3.69, 1.5, 41.6], [0.45, 1.54, 41.57], [5.86, 0.11, 40.68], [2.07, 8.2, 40.29], [0.17, 0.08, 40.28], [3.96, 0.08, 40.28], [5.86, 2.7, 40.27], [2.06, 0.05, 39.88], [4.24, 9.4, 38.96], [7.48, 9.36, 39.0], [4.24, 1.35, 38.79], [7.48, 1.3, 38.76], [2.06, 2.74, 37.88], [5.86, 10.75, 37.48], [0.17, 8.13, 37.48], [3.96, 8.13, 37.48], [2.07, 0.15, 37.47], [5.86, 8.16, 37.07], [3.69, 9.55, 36.16], [0.45, 9.59, 36.19], [3.69, 1.5, 35.99], [0.45, 1.54, 35.96], [5.86, 0.11, 35.07], [2.07, 8.2, 34.68], [0.17, 0.08, 34.67], [3.96, 0.08, 34.67], [5.86, 2.7, 34.66], [2.06, 0.05, 34.27], [4.23, 9.35, 33.41], [7.5, 9.35, 33.4], [4.24, 1.32, 33.17], [7.48, 1.31, 33.15], [2.06, 2.72, 32.27], [5.86, 10.73, 31.87], [0.16, 8.12, 31.82], [3.97, 8.12, 31.82], [2.06, 0.2, 31.92], [5.86, 8.19, 31.43], [3.71, 9.68, 30.78], [0.45, 9.65, 30.7], [3.71, 1.57, 30.34], [0.42, 1.57, 30.3], [5.84, 0.29, 29.27], [2.01, 8.04, 28.73], [0.25, 10.76, 29.21], [3.9, 10.72, 29.26], [5.86, 2.75, 29.05], [2.12, 0.34, 28.56], [4.02, 9.21, 28.12], [0.05, 9.36, 28.03], [3.92, 7.22, 46.91], [0.21, 7.22, 46.9], [5.86, 5.18, 46.37], [2.07, 2.78, 45.91], [0.1, 5.63, 45.86], [4.04, 5.64, 45.87], [5.86, 8.14, 45.97], [2.07, 5.31, 45.83], [4.14, 4.07, 44.62], [0.0, 4.05, 44.63], [4.25, 6.67, 44.29], [7.49, 6.66, 44.27], [2.07, 8.05, 43.48], [5.86, 5.37, 43.07], [0.18, 2.78, 43.09], [3.96, 2.78, 43.09], [2.07, 5.49, 43.14], [5.87, 2.86, 42.71], [3.67, 4.19, 41.77], [0.47, 4.22, 41.8], [3.69, 6.87, 41.6], [0.45, 6.91, 41.57], [5.86, 5.48, 40.68], [2.07, 2.83, 40.29], [0.17, 5.45, 40.28], [3.96, 5.45, 40.28], [5.86, 8.07, 40.27], [2.06, 5.42, 39.88], [4.24, 4.03, 38.96], [7.48, 3.99, 39.0], [4.24, 6.71, 38.79], [7.48, 6.67, 38.76], [2.06, 8.1, 37.88], [5.86, 5.38, 37.48], [0.17, 2.77, 37.48], [3.96, 2.77, 37.48], [2.07, 5.52, 37.47], [5.86, 2.79, 37.07], [3.69, 4.18, 36.16], [0.45, 4.22, 36.19], [3.69, 6.87, 35.99], [0.45, 6.91, 35.96], [5.86, 5.48, 35.07], [2.07, 2.83, 34.68], [0.17, 5.45, 34.67], [3.96, 5.45, 34.67], [5.86, 8.07, 34.66], [2.06, 5.42, 34.27], [4.24, 4.01, 33.39], [7.49, 3.99, 33.41], [4.25, 6.68, 33.13], [7.47, 6.67, 33.11], [2.06, 8.01, 32.23], [5.86, 5.41, 31.82], [0.16, 2.78, 31.88], [3.96, 2.77, 31.87], [2.06, 5.55, 31.88], [5.86, 2.83, 31.48], [3.72, 4.29, 30.7], [0.4, 4.29, 30.71], [3.77, 6.93, 30.17], [0.34, 6.92, 30.16], [5.85, 5.53, 29.18], [2.07, 2.78, 28.84], [0.23, 5.25, 29.08], [3.9, 5.27, 29.09], [5.86, 7.99, 28.85], [2.06, 5.59, 28.58], [4.04, 3.69, 28.03], [0.09, 3.69, 28.04]], "largest_force_eV_per_A": 0.053}, "notes_on_the_results": {"warnings": ["La₂Hf₂O₇'s bare levels, and so the dipole, are those of its partly filled plane, and may be far from a real surface's. So may the line-up, where the crystals hardly bond.", "LaGaO₃'s bare levels, and so the dipole, are those of its partly filled plane, and may be far from a real surface's. So may the line-up, where the crystals hardly bond."]}, "run_times": ["structure search with the learned potential PET-MAD and D3 (250 atoms): 893 s on 16 vCPUs (AMD EPYC).", "r²SCAN+rVV10 potentials and edges of a bulk crystal in our DFT code, 2 runs (20 to 22 atoms): 6 to 9 s each on 16 vCPUs (AMD EPYC).", "HSE06 band edges of a bulk crystal in our DFT code, 2 runs (20 to 22 atoms): 12 to 20 s each on 60 vCPUs (AMD EPYC).", "r²SCAN+rVV10 relaxation of a slab in our DFT code, 5 runs (110 to 250 atoms): 109 to 1,259 s each on 16 vCPUs (Intel Xeon).", "r²SCAN+rVV10 single point of a slab in our DFT code, 5 runs (110 to 250 atoms): 119 to 555 s each on 16 vCPUs (Intel Xeon)."]}